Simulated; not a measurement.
{"formula": "BaAlNbO5", "space_group": "C2/c", "property": "elastic stiffness", "method": {"name": "r²SCAN, from the stresses under strains of about 1% with the atoms relaxed, at 0 K", "program": "dft", "known_error": "In our tests of r²SCAN on semiconductors and insulators without moments, the bulk modulus was typically 6% from the measured one (167 crystals), and the shear modulus 4%, mostly too high (57)."}, "notes": ["The constants are the independent ones, in Voigt's notation, with x along a and y in the plane of a and b.", "The remaining notes are on the crystal's structure and ground state.", "In a wide-gap oxide of Ti, V, Nb, Ta, Mo or W, the gap in r²SCAN is typically 0 to 15% below the measured edge of absorption, by our tests."], "values": {"bulk_modulus_GPa": null, "shear_modulus_GPa": null, "young_modulus_GPa": null, "poisson_ratio": null, "elastically_stable": false, "density_g_per_cm3": 4.96}, "structure": {"cell": {"a": 7.042, "b": 9.358, "c": 7.524, "beta": 114.39}, "sites": [["Ba", "4e", 0, 0.3321, 0.25], ["Al", "4e", 0, 0.6898, 0.25], ["Nb", "4a", 0, 0, 0], ["O", "4e", 0, 0.0556, 0.25], ["O", "8f", 0.0856, 0.1989, 0.605], ["O", "8f", 0.204, 0.4281, 0.8987]], "relaxed_in": "r²SCAN", "starting_structure": "a guess, made by putting other elements into a known structure and scaling its cell"}, "ground_state": {"method": "r²SCAN", "program": "dft", "energy_above_hull_meV_per_atom": 56, "magnetic_order": "none"}, "notes_on_the_results": {"notes": ["The crystal is mechanically unstable, and has no moduli: a strain in the proportions ε₄ = 1, ε₆ = −0.3 lowers its energy."]}, "run_times": {"this_property": ["r²SCAN relaxation in a fixed cell for the elastic constants, 9 runs (16 atoms, 84 k-points): from 9 s (2 steps) to 35 s (6 steps) on 16 vCPUs, summing to 2.3 min."]}}